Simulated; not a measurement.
{"formula": "KCa2IO6", "space_group": "Pmn2_1", "property": "orbital make-up of the electronic states", "method": {"name": "r²SCAN, with Löwdin's projections of the states", "program": "our DFT code", "known_error": "In our tests on 61 crystals, our DFT code and VASP agreed within 0.05 eV on a centre and 1 point on a share nine times in ten, but another choice of orbitals often changes a share by 10 to 60% of itself, and typically moves a centre by 0.1 eV, or by 0.3 for an early metal's d and 0.7 for a metal's p."}, "notes": ["Our DFT code projects the states on free atoms' orbitals, made orthogonal by Löwdin's method, and our own script averages over energy, so counts and shares are approximate.", "A shell's centre is the mean energy of the middle 80% of its filled states, over all its element's atoms, and its marks are the means around their 10% and 90% points. Its count includes its share of the bonds, so a formally empty shell has one too.", "What a shell has below the lowest energy that is counted, as in the 2s bands of N, O and F, is left out, so its count can be short.", "Energies are from the valence-band top, and states are counted down to −12 eV, or −17 for K 3p. A shell may have gaps between its marks, so its centre is a mean and needn't be a level. Weight in a distant band can pull a mark far out, and the centre too.", "The shares of the highest filled and the lowest empty state are means over any states that are degenerate with them. Those within 0.3 eV can differ, since a flatter band nearby can outweigh that state.", "The empty d shell of Ca is projected on for the shares, and not for the counts.", "The d shell of Ca is wide enough to take in part of the neighbours' states, so its weight in the filled states can be too high.", "These states are calculated without spin–orbit coupling, which would split I 5p.", "The remaining notes are on the crystal's structure and ground state.", "The gap in r²SCAN is typically 20 to 30% too narrow, by our tests."], "caution": "Some of these results are doubtful; see the notes after them.", "structure": {"cell": {"a": 8.502, "b": 5.636, "c": 6.089}, "sites": [["K", "2a", 0, 0.2343, 0], ["Ca", "4b", 0.2166, 0.2545, 0.4929], ["I", "2a", 0, 0.7541, 0.4903], ["O", "2a", 0, 0.0404, 0.6435], ["O", "2a", 0, 0.4692, 0.3347], ["O", "4b", 0.1571, 0.6221, 0.6745], ["O", "4b", 0.1573, 0.8859, 0.306]], "relaxed_in": "r²SCAN", "starting_structure": "a guess, made by putting other elements into another crystal's structure, and relaxing or resizing it with learned potentials"}, "values": {"filled_shells": {"K 3p": {"electrons_per_atom": 6.0, "centre_eV": -11.75, "lower_mark_eV": -11.8, "upper_mark_eV": -11.5}, "I 5p": {"electrons_per_atom": 1.4, "centre_eV": -5.62, "lower_mark_eV": -5.8, "upper_mark_eV": -5.5}, "O 2p": {"electrons_per_atom": 5.1, "centre_eV": -1.93, "lower_mark_eV": -5.1, "upper_mark_eV": -0.4}}, "shares_within_0.3_eV_of_the_valence_band_top_percent": {"O 2p": 97, "Ca 3d": 2, "the rest": 1}, "shares_within_0.3_eV_of_the_conduction_band_bottom_percent": {"O 2p": 44, "Ca 3d": 3, "the rest": 53}, "shares_of_the_highest_filled_state_percent": {"O 2p": 99, "Ca 3d": 1, "the rest": 1}, "shares_of_the_lowest_empty_state_percent": {"O 2p": 38, "Ca 3d": 2, "the rest": 60}}, "ground_state": {"method": "r²SCAN", "program": "our DFT code", "energy_above_hull_meV_per_atom": 0, "magnetic_order": "none"}, "notes_on_the_results": {"notes": ["The highest energy at which K 3p holds most of the states is −11.69 eV, and the next band begins 1.25 eV above that.", "The rest of the states lies in shells that aren't named, such as most elements' outer s, or in no orbital, as between the atoms. At the conduction-band bottom it is so large that the named shells are a poor description. Most metals' empty p shells aren't projected on, so their neighbours' counts and shares take in part of that weight.", "The remaining notes are on the crystal's structure and ground state.", "Learned potentials relaxed some other structures of this formula and put them higher, and DFT didn't calculate them, so one may still be lower."]}, "run_times": {"this_property": ["Our DFT code, r²SCAN single point with density of states, 2 runs (20 atoms, 60 k-points, 630-point k-mesh for the density of states): 78 s to 1.9 min each on 16 vCPUs (Intel Xeon).", "Of these, the runs added for the analysis of the shells (methods run: r²SCAN) used 30 vCPU-minutes.", "Of these, the runs added for the analysis of the band edges (methods run: r²SCAN) used 21 vCPU-minutes.", "A calculation may also rest on runs that weren't added for it."]}}